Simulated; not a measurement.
{"material": "Fd-3m Si(111) on C2/m MgMoO₄(110)", "family": "junctions of semiconductors and insulators", "design": {"substrate": "MgMoO4", "film": "Si", "fit": 1}, "method": "One abrupt interface between two stoichiometric slabs in vacuum, at 0 K, with the film strained to the substrate. Indices are on the axes of each space group's standard setting. Each crystal was relaxed beforehand in r²SCAN+rVV10 in VASP. The learned potential PET-MAD ranked its faces and endings, and with D3 chose the arrangement, and but for magnetic metals and some other magnets set the film's thinning and inner displacements and each slab's far face, which DFT holds as they are. r²SCAN+rVV10 in our DFT code (PAW, 480 eV, dipole correction) relaxed up to 6 Å on each side of the interface, and the same atoms of each slab alone, for up to three pairs of endings. The values are those of the pair with the highest work of separation less the cost of its two cuts, which is the potential's less what the bare slabs gain in DFT. A bare slab of diamond, Si, Ge or SiC is then run again, as a single point, from parallel and opposed spins on its atoms that lack a fourth neighbour. If that lowers it by over 0.02 J/m², the joined cell is run from the same start. A cell that spin lowers by over 0.005 J/m², and leaves with a force of over 0.3 eV/Å, is relaxed again with it, and each cell's lowest state counts. That is done for the first pair of endings, and for any other that trails it by less than the first's bare slabs gain plus 0.15 J/m², and their ranking then counts each joined cell's gain too. Band edges are those of the unstrained bulk crystals in HSE06, plus any spin–orbit shift, lined up by the atoms' potentials in each slab's middle, and followed to the interface along any field there. The spin–orbit shifts of MgMoO₄ are from r²SCAN in VASP.", "check_against_measurements": {"summary": "The valence offsets were compared with published measurements on 103 pairs, whatever face was measured, and the conduction offsets on 40, many of them derived from measured gaps. They were 0.91 and 0.93 eV off (root mean square). Half of the valence offsets were within 0.38 eV, but 19 missed by over 1 eV, and the worst by 3.9 eV. Sorted afterwards, those with a face that is said to be made neutral by a partly filled plane, or with a warning of a field, did no better than predicting no change, and those with a gap of over 6 eV were about 1.2 eV off. The work and the dipole are unchecked. About a fifth of the library was added after this comparison: most of its magnets, ordered alloys and semimetals, every crystal of over 24 atoms, and those with Pr, Nd or a noble gas.", "properties": {"valence offset": {"bar": "missed, with a mean error in a change of 0.92 eV, against a bar of 0.35 and 1.76 for predicting no change", "least_change_taken_as_resolved": "0.95 eV"}, "conduction offset": {"bar": "missed, with a mean error in a change of 0.70 eV, against a bar of 0.35 and 1.42 for predicting no change", "least_change_taken_as_resolved": "0.95 eV"}}}, "known_limit": "Our DFT code often warns that a k-mesh, which is shifted off Γ, lacks the crystal's symmetry. For 107 bulk crystals with that warning, the HSE06 gaps were within 0.1 eV of VASP's. Its effect on the slabs is untested.", "warnings": ["Nothing tests how far the two crystals would react in time, or whether this interface could be grown. Other faces, endings or oxygen contents can give very different values."], "caution": "Some of these results are doubtful; see the notes after them.", "substrate": {"formula": "MgMoO4", "space_group": "C2/m", "lattice_lengths_A": [10.24, 9.211, 7.018], "face": "(110)", "cells_in_the_ending": 1, "outer_planes_before_relaxing": "O₂, Mg₂O₄ at 0.6 Å, Mo₂ at 1.0 Å, O₃ at 2.6 Å", "on_the_relaxed_bare_face": "each element's outermost atom lies at a depth of 0.0 Å for O, 0.5 Å for Mg and 0.8 Å for Mo", "hse06_gap_eV": 5.12, "r2scan_rvv10_gap_without_spin_orbit_coupling_eV": 4.03, "spin_orbit_coupling_included": true, "bare_ionisation_energy_eV": 7.97, "bare_electron_affinity_eV": 2.86}, "film": {"formula": "Si", "space_group": "Fd-3m", "lattice_lengths_A": [5.431, 5.431, 5.431], "face": "(111)", "cells_in_the_ending": 1, "outer_planes_before_relaxing": "Si, Si at 0.8 Å", "note": "The lattice lengths are the unstrained crystal's, and the bare levels the strained film's.", "hse06_gap_eV": 1.12, "r2scan_rvv10_gap_without_spin_orbit_coupling_eV": 0.72, "spin_orbit_coupling_included": false, "bare_ionisation_energy_eV": 5.29, "bare_electron_affinity_eV": 4.18}, "fit": "7 cells of Si(111) on 2 of MgMoO₄(110), with [1-21] along [1-10], in 94.3 Å² and 263 atoms; the film is strained by +4.2% and +1.2% in the plane and −1.1% along its normal", "values": {"valence_offset_eV": 4.01, "conduction_offset_eV": 0.01, "work_of_separation_J_per_m2": 0.81, "shortest_distance_across_A": 1.72, "interface_dipole_eV": 1.33, "alignment": "between types I and II, as the two conduction edges are nearly level"}, "standard_errors": {}, "definitions": {"valence_offset_eV": "The film's valence edge less the substrate's.", "conduction_offset_eV": "The film's conduction edge less the substrate's.", "work_of_separation_J_per_m2": "The energy to part the interface into two relaxed slabs, with the film still strained.", "shortest_distance_across_A": "The shortest distance between an atom of the substrate and one of the film.", "interface_dipole_eV": "How far joining raises the film's levels against the substrate's, from where a common vacuum level puts them."}, "search": ["the learned potential PET-MAD, with D3's dispersion, relaxed 32 placings, and has a work of separation of 0.87 J/m² for this one", "MgMoO₄ ends, before relaxing and in one cell of its face, in O₂, Mg₂O₄ at 0.6 Å, Mo₂ at 1.0 Å, O₃ at 2.6 Å", "Si ends, before relaxing and in one cell of its face, in Si, Si at 0.8 Å", "the far face of Si, away from the interface, is capped with hydrogen, which the count of atoms includes"], "other_endings": [], "bonding": "shortest distance across 1.72 Å (Si–O, the film's atom first); contacts within 1.17 times their covalent radii and 0.7 Å of both atoms' shortest: Si–O 4.2 per nm² at 1.72–1.75 Å, Si–Mg 3.2 per nm² at 2.61–2.78 Å", "structure": {"cell_A": [[6.887, 0.0, 0.0], [3.117, 13.686, 0.0], [0.0, 0.0, 57.6]], "symbols": "O O Mg O O Mg O O Mo Mo O O O O Mo Mo O O Mg O O Mg O O O O Mg O O Mg O O Mo Mo O O O O Mo Mo O O Mg O O Mg O O O O Mg O O Mg O O Mo Mo O O O O Mo Mo O O Mg O O Mg O O O O Mg O O Mg O O Mo Mo O O O O Mo Mo O O Mg O O Mg O O O O Mg O O Mg O O Mo Mo O O O O Mo Mo O O Mg O O Mg O O O O Mg O O Mg O O Mo Mo O O O O Mo Mo O O Mg O O Mg O O Si Si Si Si Si Si Si Si Si Si Si Si Si Si Si Si H Si Si Si Si Si Si Si Si Si Si Si Si Si Si Si Si H Si Si Si Si Si Si Si Si Si Si Si Si Si Si Si Si H Si Si Si Si Si Si Si Si Si Si Si Si Si Si Si Si H Si Si Si Si Si Si Si Si Si Si Si Si Si Si Si Si H Si Si Si Si Si Si Si Si Si Si Si Si Si Si Si Si H Si Si Si Si Si Si Si Si Si Si Si Si Si Si Si Si H", "substrate_atoms": 144, "positions_from_the_learned_potential_A": [[5.51, 4.83, 6.58], [7.19, 2.54, 6.84], [5.14, 2.88, 7.04], [5.16, 0.81, 6.81], [1.42, 5.37, 7.02], [0.32, 0.49, 7.21], [3.13, 3.11, 7.01], [2.33, 0.21, 7.07], [5.49, 6.41, 7.36], [1.56, 3.68, 7.51], [5.0, 3.07, 9.01], [5.79, 6.16, 9.07], [0.62, 0.65, 9.17], [1.35, 3.63, 9.25], [4.76, 2.99, 10.73], [0.88, 0.25, 10.84], [4.0, 6.38, 11.08], [3.18, 3.53, 11.19], [6.02, 6.2, 11.1], [4.91, 1.32, 11.21], [8.08, 5.84, 11.2], [1.2, 3.79, 11.28], [5.99, 4.11, 11.53], [0.89, 1.81, 11.73], [6.2, 6.26, 13.21], [1.11, 3.97, 13.41], [5.89, 4.29, 13.67], [5.9, 2.24, 13.78], [2.18, 6.76, 13.81], [1.08, 1.88, 13.82], [3.9, 4.51, 13.87], [3.11, 1.67, 13.9], [4.68, 0.96, 14.14], [2.31, 5.07, 14.28], [5.86, 4.52, 15.67], [4.94, 0.56, 15.81], [1.33, 2.08, 15.83], [1.97, 4.96, 15.98], [5.52, 4.41, 17.37], [1.59, 1.67, 17.51], [3.16, 0.96, 17.75], [3.92, 4.96, 17.78], [5.19, 0.75, 17.83], [5.64, 2.72, 17.84], [0.36, 0.39, 17.87], [1.93, 5.19, 17.98], [6.71, 5.51, 18.24], [1.62, 3.22, 18.44], [5.37, 0.82, 19.91], [1.84, 5.37, 20.11], [6.6, 5.69, 20.3], [6.46, 3.64, 20.49], [1.27, 1.31, 20.69], [1.65, 3.28, 20.46], [4.58, 5.91, 20.26], [3.66, 3.05, 20.66], [5.25, 2.36, 20.84], [3.11, 6.37, 21.01], [6.15, 6.15, 22.24], [5.42, 1.9, 22.52], [1.46, 3.86, 22.45], [3.26, 6.1, 22.79], [5.95, 6.1, 23.95], [1.67, 3.27, 24.06], [3.28, 2.64, 24.09], [4.5, 6.28, 25.38], [5.31, 2.56, 24.39], [6.15, 4.36, 24.29], [0.55, 1.9, 24.36], [2.61, 6.48, 24.68], [8.76, 12.58, 25.45], [1.85, 4.62, 25.42], [7.07, 11.67, 6.58], [8.74, 9.39, 6.84], [6.7, 9.73, 7.04], [6.72, 7.65, 6.81], [2.98, 12.21, 7.02], [1.88, 7.33, 7.21], [4.69, 9.95, 7.01], [3.89, 7.06, 7.07], [7.05, 13.25, 7.36], [3.12, 10.52, 7.51], [6.56, 9.91, 9.01], [7.34, 13.0, 9.07], [2.18, 7.5, 9.17], [2.91, 10.47, 9.25], [6.32, 9.84, 10.73], [2.44, 7.1, 10.84], [5.56, 13.22, 11.08], [4.74, 10.38, 11.19], [7.58, 13.04, 11.1], [6.47, 8.16, 11.21], [9.64, 12.69, 11.2], [2.76, 10.63, 11.28], [7.54, 10.95, 11.53], [2.45, 8.66, 11.73], [7.76, 13.11, 13.21], [2.67, 10.81, 13.41], [7.45, 11.13, 13.67], [7.46, 9.08, 13.78], [3.74, 13.6, 13.81], [2.64, 8.73, 13.82], [5.46, 11.36, 13.87], [4.67, 8.52, 13.9], [6.24, 7.81, 14.14], [3.87, 11.91, 14.28], [7.42, 11.37, 15.67], [6.5, 7.4, 15.81], [2.89, 8.92, 15.83], [3.52, 11.8, 15.98], [7.07, 11.25, 17.37], [3.14, 8.51, 17.51], [4.72, 7.8, 17.75], [5.48, 11.81, 17.78], [6.74, 7.6, 17.83], [7.2, 9.56, 17.84], [1.92, 7.24, 17.87], [3.49, 12.03, 17.98], [8.27, 12.35, 18.24], [3.18, 10.06, 18.44], [6.93, 7.67, 19.91], [3.4, 12.22, 20.11], [8.18, 12.52, 20.36], [8.23, 10.49, 20.42], [2.93, 8.09, 20.72], [3.4, 10.1, 20.49], [6.2, 12.82, 20.77], [5.42, 9.91, 20.69], [7.02, 9.21, 20.8], [4.55, 13.29, 21.08], [8.34, 12.53, 22.47], [7.46, 8.74, 22.41], [3.69, 10.33, 22.6], [4.16, 13.11, 22.77], [7.59, 12.32, 24.02], [4.13, 9.5, 24.05], [5.45, 8.28, 23.99], [6.32, 13.49, 24.25], [7.51, 8.79, 24.39], [6.95, 10.7, 24.23], [2.68, 8.51, 24.42], [1.24, 0.02, 24.64], [7.51, 6.75, 24.57], [4.42, 10.65, 25.47], [7.13, 10.49, 49.52], [6.02, 8.52, 48.81], [6.02, 8.52, 46.46], [4.81, 10.46, 45.71], [4.82, 10.46, 43.36], [7.1, 10.44, 42.61], [7.11, 10.46, 40.26], [6.0, 8.49, 39.51], [6.01, 8.5, 37.16], [4.81, 10.44, 36.41], [4.82, 10.46, 34.06], [7.1, 10.44, 33.31], [7.09, 10.42, 30.96], [5.95, 8.46, 30.17], [5.93, 8.45, 27.78], [4.73, 10.46, 27.16], [7.13, 10.49, 51.02], [3.73, 8.54, 49.52], [2.62, 6.56, 48.81], [2.62, 6.56, 46.46], [8.3, 8.5, 45.71], [8.31, 8.5, 43.36], [3.71, 8.49, 42.61], [3.71, 8.5, 40.26], [2.6, 6.53, 39.51], [2.61, 6.55, 37.16], [8.3, 8.49, 36.41], [8.31, 8.5, 34.06], [3.71, 8.49, 33.31], [3.69, 8.49, 30.96], [2.58, 6.51, 30.23], [2.53, 6.58, 27.89], [8.19, 8.51, 27.08], [3.73, 8.54, 51.02], [3.83, 4.62, 49.52], [2.71, 2.65, 48.81], [2.71, 2.65, 46.46], [1.51, 4.59, 45.71], [1.51, 4.59, 43.36], [3.8, 4.58, 42.61], [3.81, 4.59, 40.26], [2.7, 2.62, 39.51], [2.71, 2.64, 37.16], [1.5, 4.58, 36.41], [1.51, 4.59, 34.06], [3.8, 4.58, 33.31], [3.81, 4.57, 30.94], [2.69, 2.6, 30.2], [2.75, 2.55, 27.84], [1.56, 4.54, 27.14], [3.83, 4.63, 51.02], [7.22, 6.58, 49.52], [6.11, 4.61, 48.81], [6.11, 4.61, 46.46], [4.91, 6.55, 45.71], [4.91, 6.55, 43.36], [7.2, 6.53, 42.61], [7.2, 6.55, 40.26], [6.1, 4.58, 39.51], [6.1, 4.59, 37.16], [4.9, 6.53, 36.41], [4.91, 6.55, 34.06], [7.2, 6.53, 33.31], [7.17, 6.53, 30.94], [6.09, 4.56, 30.16], [6.08, 4.5, 27.78], [4.79, 6.43, 27.06], [7.22, 6.58, 51.02], [3.92, 0.71, 49.52], [5.92, 12.43, 48.81], [5.93, 12.43, 46.46], [1.6, 0.68, 45.71], [1.6, 0.68, 43.36], [3.89, 0.67, 42.61], [3.9, 0.68, 40.26], [5.91, 12.4, 39.51], [5.92, 12.41, 37.16], [1.6, 0.67, 36.41], [1.6, 0.68, 34.06], [3.89, 0.67, 33.31], [3.89, 0.66, 30.96], [5.93, 12.36, 30.19], [5.97, 12.4, 27.83], [1.58, 0.6, 27.14], [3.92, 0.72, 51.02], [7.32, 2.67, 49.52], [6.2, 0.7, 48.81], [6.2, 0.7, 46.46], [5.0, 2.64, 45.71], [5.0, 2.64, 43.36], [7.29, 2.62, 42.61], [7.3, 2.64, 40.26], [6.19, 0.67, 39.51], [6.2, 0.68, 37.16], [4.99, 2.62, 36.41], [5.0, 2.64, 34.06], [7.29, 2.62, 33.31], [7.3, 2.63, 30.96], [6.19, 0.65, 30.28], [6.24, 0.71, 27.96], [5.01, 2.52, 27.01], [7.32, 2.67, 51.02], [3.64, 12.45, 49.52], [2.53, 10.48, 48.81], [2.53, 10.47, 46.46], [8.21, 12.42, 45.71], [8.21, 12.41, 43.36], [3.61, 12.4, 42.61], [3.62, 12.41, 40.26], [2.51, 10.44, 39.51], [2.52, 10.46, 37.16], [8.2, 12.4, 36.41], [8.21, 12.41, 34.06], [3.61, 12.4, 33.31], [3.63, 12.4, 30.96], [2.49, 10.43, 30.25], [2.46, 10.41, 27.91], [8.35, 12.44, 27.16], [3.64, 12.45, 51.02]], "relaxed_positions_A": [[5.51, 4.83, 6.58], [7.19, 2.54, 6.84], [5.14, 2.88, 7.04], [5.16, 0.81, 6.81], [1.42, 5.37, 7.02], [0.32, 0.49, 7.21], [3.13, 3.11, 7.01], [2.33, 0.21, 7.07], [5.49, 6.41, 7.36], [1.56, 3.68, 7.51], [5.0, 3.07, 9.01], [5.79, 6.16, 9.07], [0.62, 0.65, 9.17], [1.35, 3.63, 9.25], [4.76, 2.99, 10.73], [0.88, 0.25, 10.84], [4.0, 6.38, 11.08], [3.18, 3.53, 11.19], [6.02, 6.2, 11.1], [4.91, 1.32, 11.21], [8.08, 5.84, 11.2], [1.2, 3.79, 11.28], [5.99, 4.11, 11.53], [0.89, 1.81, 11.73], [6.2, 6.26, 13.21], [1.11, 3.97, 13.41], [5.89, 4.29, 13.67], [5.9, 2.24, 13.78], [2.18, 6.76, 13.81], [1.08, 1.88, 13.82], [3.9, 4.51, 13.87], [3.11, 1.67, 13.9], [4.68, 0.96, 14.14], [2.31, 5.07, 14.28], [5.86, 4.52, 15.67], [4.94, 0.56, 15.81], [1.33, 2.08, 15.83], [1.97, 4.96, 15.98], [5.52, 4.41, 17.37], [1.59, 1.67, 17.51], [3.16, 0.96, 17.75], [3.92, 4.96, 17.78], [5.19, 0.75, 17.83], [5.64, 2.72, 17.84], [0.36, 0.39, 17.87], [1.93, 5.19, 17.98], [6.71, 5.51, 18.24], [1.62, 3.22, 18.44], [5.37, 0.82, 19.91], [1.84, 5.37, 20.11], [6.59, 5.7, 20.34], [6.42, 3.63, 20.44], [1.35, 1.27, 20.53], [1.6, 3.28, 20.48], [4.58, 5.93, 20.26], [3.61, 3.1, 20.42], [5.15, 2.39, 20.77], [3.1, 6.38, 21.01], [6.21, 6.05, 22.25], [5.12, 2.05, 22.47], [1.34, 3.81, 22.41], [3.18, 6.07, 22.76], [5.92, 6.08, 23.95], [1.21, 3.34, 24.08], [2.77, 2.45, 24.25], [4.46, 6.25, 25.4], [4.95, 2.53, 24.41], [6.15, 4.25, 24.33], [0.2, 1.89, 24.35], [2.54, 6.42, 24.71], [8.75, 12.26, 25.53], [1.76, 4.61, 25.45], [7.07, 11.67, 6.58], [8.74, 9.39, 6.84], [6.7, 9.73, 7.04], [6.72, 7.65, 6.81], [2.98, 12.21, 7.02], [1.88, 7.33, 7.21], [4.69, 9.95, 7.01], [3.89, 7.06, 7.07], [7.05, 13.25, 7.36], [3.12, 10.52, 7.51], [6.56, 9.91, 9.01], [7.34, 13.0, 9.07], [2.18, 7.5, 9.17], [2.91, 10.47, 9.25], [6.32, 9.84, 10.73], [2.44, 7.1, 10.84], [5.56, 13.22, 11.08], [4.74, 10.38, 11.19], [7.58, 13.04, 11.1], [6.47, 8.16, 11.21], [9.64, 12.69, 11.2], [2.76, 10.63, 11.28], [7.54, 10.95, 11.53], [2.45, 8.66, 11.73], [7.76, 13.11, 13.21], [2.67, 10.81, 13.41], [7.45, 11.13, 13.67], [7.46, 9.08, 13.78], [3.74, 13.6, 13.81], [2.64, 8.73, 13.82], [5.46, 11.36, 13.87], [4.67, 8.52, 13.9], [6.24, 7.81, 14.14], [3.87, 11.91, 14.28], [7.42, 11.37, 15.67], [6.5, 7.4, 15.81], [2.89, 8.92, 15.83], [3.52, 11.8, 15.98], [7.07, 11.25, 17.37], [3.14, 8.51, 17.51], [4.72, 7.8, 17.75], [5.48, 11.81, 17.78], [6.74, 7.6, 17.83], [7.2, 9.56, 17.84], [1.92, 7.24, 17.87], [3.49, 12.03, 17.98], [8.27, 12.35, 18.24], [3.18, 10.06, 18.44], [6.93, 7.67, 19.91], [3.4, 12.22, 20.11], [8.23, 12.52, 20.42], [8.22, 10.48, 20.4], [2.91, 8.1, 20.71], [3.39, 10.11, 20.56], [6.24, 12.77, 20.68], [5.42, 9.9, 20.73], [7.02, 9.2, 20.82], [4.62, 13.29, 21.03], [8.54, 12.46, 22.47], [7.5, 8.73, 22.41], [3.64, 10.37, 22.63], [4.38, 13.27, 22.76], [7.74, 12.24, 24.0], [4.1, 9.46, 24.03], [5.38, 8.24, 23.86], [6.66, 13.58, 24.2], [7.46, 8.79, 24.41], [6.85, 10.72, 24.06], [2.67, 8.47, 24.39], [1.72, 0.55, 24.48], [7.45, 6.8, 24.63], [4.41, 10.45, 25.53], [7.09, 10.45, 49.56], [5.98, 8.48, 48.85], [5.98, 8.47, 46.49], [4.78, 10.42, 45.75], [4.78, 10.41, 43.4], [7.07, 10.4, 42.65], [7.07, 10.41, 40.3], [5.96, 8.44, 39.55], [5.97, 8.46, 37.19], [4.77, 10.4, 36.45], [4.78, 10.41, 34.09], [7.07, 10.4, 33.35], [7.04, 10.36, 30.99], [5.91, 8.4, 30.2], [5.91, 8.37, 27.82], [4.69, 10.37, 27.23], [7.09, 10.45, 51.06], [3.7, 8.49, 49.56], [2.58, 6.52, 48.85], [2.58, 6.52, 46.49], [8.27, 8.46, 45.75], [8.27, 8.46, 43.4], [3.67, 8.44, 42.65], [3.68, 8.46, 40.3], [2.57, 6.49, 39.55], [2.58, 6.5, 37.19], [8.26, 8.44, 36.45], [8.27, 8.46, 34.09], [3.67, 8.44, 33.35], [3.65, 8.43, 31.0], [2.54, 6.46, 30.26], [2.48, 6.53, 27.9], [8.18, 8.49, 27.07], [3.7, 8.49, 51.06], [3.79, 4.58, 49.56], [2.68, 2.61, 48.85], [2.68, 2.61, 46.49], [1.47, 4.55, 45.75], [1.47, 4.55, 43.4], [3.76, 4.53, 42.65], [3.77, 4.55, 40.3], [2.66, 2.58, 39.55], [2.67, 2.59, 37.19], [1.47, 4.53, 36.45], [1.47, 4.55, 34.09], [3.76, 4.53, 33.35], [3.76, 4.51, 30.97], [2.63, 2.56, 30.23], [2.68, 2.5, 27.87], [1.5, 4.49, 27.16], [3.79, 4.58, 51.06], [7.19, 6.54, 49.56], [6.07, 4.56, 48.85], [6.07, 4.56, 46.49], [4.87, 6.5, 45.75], [4.87, 6.5, 43.4], [7.16, 6.49, 42.65], [7.17, 6.5, 40.3], [6.06, 4.53, 39.55], [6.07, 4.55, 37.19], [4.86, 6.49, 36.45], [4.87, 6.5, 34.09], [7.16, 6.49, 33.35], [7.13, 6.47, 30.98], [6.05, 4.51, 30.18], [6.02, 4.44, 27.79], [4.74, 6.37, 27.08], [7.18, 6.54, 51.06], [3.88, 0.67, 49.56], [5.89, 12.39, 48.85], [5.89, 12.38, 46.49], [1.57, 0.64, 45.75], [1.57, 0.64, 43.4], [3.86, 0.62, 42.65], [3.86, 0.64, 40.3], [5.87, 12.35, 39.55], [5.88, 12.37, 37.19], [1.56, 0.62, 36.45], [1.57, 0.64, 34.09], [3.86, 0.62, 33.35], [3.85, 0.61, 30.99], [5.89, 12.31, 30.21], [5.92, 12.35, 27.82], [1.55, 0.55, 27.09], [3.88, 0.67, 51.06], [7.28, 2.62, 49.56], [6.17, 0.65, 48.85], [6.17, 0.65, 46.49], [4.96, 2.59, 45.75], [4.96, 2.59, 43.4], [7.25, 2.58, 42.65], [7.26, 2.59, 40.3], [6.15, 0.62, 39.55], [6.16, 0.64, 37.19], [4.96, 2.58, 36.45], [4.96, 2.59, 34.09], [7.25, 2.58, 33.35], [7.24, 2.57, 30.99], [6.14, 0.59, 30.27], [6.2, 0.64, 27.93], [4.92, 2.46, 27.04], [7.28, 2.63, 51.06], [3.6, 12.4, 49.56], [2.49, 10.43, 48.85], [2.49, 10.43, 46.49], [8.17, 12.37, 45.75], [8.17, 12.37, 43.4], [3.58, 12.35, 42.65], [3.58, 12.37, 40.3], [2.47, 10.4, 39.55], [2.48, 10.41, 37.19], [8.17, 12.35, 36.45], [8.17, 12.37, 34.09], [3.58, 12.35, 33.35], [3.59, 12.35, 30.99], [2.45, 10.38, 30.33], [2.44, 10.33, 28.01], [8.31, 12.32, 27.22], [3.6, 12.4, 51.06]], "largest_force_eV_per_A": 0.064}, "spins_of_the_dangling_bonds": ["from a start with opposed spins, and in our DFT code's spheres, the 7 atoms with dangling bonds on Si's joining face keep 0.23 to 0.24 µB, of both signs, when it's bare, and next to none in the joined cell", "spin on the dangling bonds of its joining face lowers Si's bare slab by 0.19 J/m², once it's relaxed again", "starting the dangling bonds with spin lowers the joined cell by 0.05 J/m², once it's relaxed again"], "notes_on_the_results": {"warnings": ["Alone, the slab of Si isn't fully reconstructed, and only its spins keep states out of the depths of its gap. Its bare levels, the dipole and the work may therefore be far from a real surface's, and so may the line-up where the crystals hardly bond.", "The joined cell has rearranged, moving an atom of O in MgMoO₄ by 1.6 Å, and another search could end elsewhere.", "The crystals have begun to react or mix, and the values include that. These atoms have lost at least half of their shortest bonds to their own crystal, and are bonded to the other: 1 O of MgMoO₄ (from Mg to Si).", "The dangling bonds' spins were started only in the collinear ways that the method names, on structures that were found without them. r²SCAN often favours magnetism too much, and the real face may have none."]}, "run_times": ["structure search with the learned potential PET-MAD and D3 (263 atoms): 710 s on 16 vCPUs (AMD EPYC).", "r²SCAN+rVV10 potentials and edges of a bulk crystal in our DFT code, 2 runs (2 to 24 atoms): 5 to 17 s each on 16 vCPUs (Intel Xeon).", "HSE06 band edges of a bulk crystal in our DFT code (24 atoms): 19 s on 60 vCPUs (AMD EPYC).", "HSE06 band edges of a bulk crystal in our DFT code (2 atoms): 6 s on 16 vCPUs (Intel Xeon).", "r²SCAN+rVV10 relaxation of a slab in our DFT code, 3 runs (119 to 263 atoms): 117 to 3,103 s each on 16 vCPUs (Intel Xeon).", "r²SCAN+rVV10 single point of a slab in our DFT code, 3 runs (119 to 263 atoms): 70 to 341 s each on 16 vCPUs (Intel Xeon).", "r²SCAN+rVV10 single point of a slab, from further starts of its spins, in our DFT code, 3 runs (119 atoms): 78 to 128 s each on 16 vCPUs (AMD EPYC).", "r²SCAN+rVV10 relaxation of a slab, from further starts of its spins, in our DFT code (119 atoms): 313 s on 16 vCPUs (AMD EPYC).", "r²SCAN+rVV10 single point of a slab, from further starts of its spins, in our DFT code, 2 runs (263 atoms): 534 to 1,367 s each on 60 vCPUs (Intel Xeon).", "r²SCAN+rVV10 relaxation of a slab, from further starts of its spins, in our DFT code (263 atoms): 1,977 s on 60 vCPUs (Intel Xeon).", "HSE06 band edges of MgMoO₄, at listed points and over the zone, in our DFT code (24 atoms): 24 s on 16 vCPUs (AMD EPYC).", "HSE06 band edges of Si, at listed points and over the zone, in our DFT code (2 atoms): 7 s on 16 vCPUs (AMD EPYC)."]}